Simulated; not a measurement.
{"material": "Fm-3m Pd(111) on P-3m1 HfS₂(0001)", "family": "metals on semiconductors and insulators", "design": {"substrate": "HfS2", "film": "Pd", "fit": 1}, "method": "One abrupt interface between two stoichiometric slabs in vacuum, at 0 K, with the film strained to the substrate. Each crystal was relaxed beforehand in r²SCAN+rVV10 in VASP. The learned potential PET-MAD ranked its faces and endings, and with D3 chose the arrangement, and but for a ferromagnet set the film's thinning and inner displacements and each slab's far face, which DFT holds as they are. r²SCAN+rVV10 in our DFT code (PAW, 480 eV, dipole correction) relaxed up to 6 Å on each side of the interface, and the same atoms of each slab alone, for up to three pairs of endings. The values are those of the pair with the highest work of separation less what its two cuts cost in the potential. Band edges are those of the unstrained bulk crystals in HSE06, plus any spin–orbit shift from r²SCAN in VASP, lined up by the atoms' potentials in each slab's middle, and followed to the interface along any field there.", "check_against_measurements": {"summary": "The barriers were compared with published measurements on 249 pairs, whatever face was measured and with a pair's two barriers related by its measured gap, and were 0.45 eV off for electrons and 0.53 for holes (root mean square), with the largest misses on wide gaps. Their differences between two substrates under one metal beat predicting none, though for electrons only narrowly without the gaps of over 5 eV, but those between two metals on one substrate didn't: they were 0.44 eV off against 0.38, though 70% of those measured at 0.2 eV or more had the right sign. The works were compared with those of 62 pairs, mostly from liquid drops on ceramics or glass and then raised by 28% (the median by which the solid metals' calculated surface energies exceed their liquids' measured surface tensions), and were 0.76 J/m² too high on average, most of all on nitrides, SiC and diamond, and their differences were worse than predicting none (1.04 against 0.54 J/m²). The dipole is unchecked. Where two metals' barriers were calculated to differ by 0.65 eV or more, the measured difference was typically a third of that, so a ranking of metals is the calculation's, and may not hold in real contacts. The 25 electron barriers that were calculated at 0.6 eV or less, with 1.5 eV or more for holes, were 0.5 eV too low on average. About a fifth of the library was added after this comparison: most of its magnets, ordered alloys and semimetals, every crystal of over 24 atoms, and those with Pr, Nd or a noble gas. Eleven electron barriers with those metals, seven of them Cr's, were then 0.77 eV off, or 0.43 without Cr on BN, which was 2.2 eV too low. Three more were stopped unfinished.", "properties": {"electron barrier": {"bar": "missed, with an error in a change of substrate of 0.63 eV, against a bar of 0.40 and 1.31 for predicting no change", "least_change_taken_as_resolved": "0.65 eV"}, "hole barrier": {"bar": "missed, with an error in a change of substrate of 0.80 eV, against a bar of 0.40 and 1.71 for predicting no change", "least_change_taken_as_resolved": "0.8 eV"}}, "failed": {"a barrier's change between two metals on one substrate": "an error of 0.44 eV, against a bar of 0.40 and 0.38 for predicting no change", "work of separation": "an error in a change of 1.04 J/m², against a bar of 0.45 and 0.54 for predicting no change"}}, "known_limit": "Against measurements of liquid metals on crystals with a gap, this method's works of separation did worse than predicting no change. They are those of ideal, clean faces, and can be many times the measured ones, above all on diamond, SiC and nitrides.", "warnings": ["Nothing tests whether the two crystals would react, or whether this interface could be grown. Other faces, endings or oxygen contents can give very different values."], "substrate": {"formula": "HfS2", "space_group": "P-3m1", "lattice_lengths_A": [3.63, 3.63, 5.885], "face": "(0001)", "cells_in_the_ending": 1, "outer_planes_before_relaxing": "S, Hf at 1.4 Å, S at 2.9 Å", "hse06_gap_eV": 1.85, "spin_orbit_coupling_included": true, "bare_ionisation_energy_eV": 6.81, "bare_electron_affinity_eV": 4.96}, "film": {"formula": "Pd", "space_group": "Fm-3m", "lattice_lengths_A": [3.897, 3.897, 3.897], "face": "(111)", "cells_in_the_ending": 1, "outer_planes_before_relaxing": "Pd, Pd at 2.3 Å", "bare_work_function_eV": 5.34}, "fit": "7 cells of Pd(111) on 4 of HfS₂(0001), with [3-1-2] along [11-20], in 45.6 Å² and 90 atoms; the film is strained by −0.4% and −0.4% in the plane and +0.6% along its normal", "values": {"electron_barrier_eV": 0.42, "hole_barrier_eV": 1.42, "work_of_separation_J_per_m2": 1.3, "shortest_distance_across_A": 2.25, "interface_dipole_eV": -0.04}, "standard_errors": {}, "definitions": {"electron_barrier_eV": "The substrate's conduction edge less the Fermi level.", "hole_barrier_eV": "The Fermi level less the substrate's valence edge.", "work_of_separation_J_per_m2": "The energy to part the interface into two relaxed slabs, with the film still strained.", "shortest_distance_across_A": "The shortest distance between an atom of the substrate and one of the film.", "interface_dipole_eV": "How far joining raises the film's levels against the substrate's, from where a common vacuum level puts them."}, "search": ["the learned potential PET-MAD, with D3's dispersion, relaxed 32 placings, and has a work of separation of 1.51 J/m² for this one", "HfS₂ ends, before relaxing and in one cell of its face, in S, Hf at 1.4 Å, S at 2.9 Å"], "other_endings": [], "bonding": "shortest distance across 2.25 Å (Pd–S, the film's atom first); contacts within 1.17 times their covalent radii and 0.7 Å of both atoms' shortest: Pd–S 15.3 per nm² at 2.25–2.47 Å", "structure": {"cell_A": [[7.26, 0.0, 0.0], [-3.63, 6.287, 0.0], [0.0, 0.0, 48.0]], "symbols": "S Hf S S Hf S S Hf S S Hf S S Hf S S Hf S S Hf S S Hf S S Hf S S Hf S S Hf S S Hf S S Hf S S Hf S S Hf S S Hf S Pd Pd Pd Pd Pd Pd Pd Pd Pd Pd Pd Pd Pd Pd Pd Pd Pd Pd Pd Pd Pd Pd Pd Pd Pd Pd Pd Pd Pd Pd Pd Pd Pd Pd Pd Pd Pd Pd Pd Pd Pd Pd", "substrate_atoms": 48, "positions_from_the_learned_potential_A": [[1.81, 1.04, 7.14], [3.62, 6.27, 8.57], [-0.0, 2.09, 10.01], [1.81, 1.05, 13.02], [0.0, 0.0, 14.45], [-0.0, 2.1, 15.89], [1.81, 1.05, 18.9], [0.0, 0.0, 20.34], [-0.0, 2.1, 21.78], [1.8, 1.04, 24.66], [0.03, 0.01, 26.15], [0.01, 2.07, 27.6], [-0.0, 4.18, 7.14], [5.44, 3.13, 8.57], [-1.82, 5.23, 10.01], [-0.0, 4.19, 13.02], [5.44, 3.14, 14.45], [-1.81, 5.24, 15.89], [-0.0, 4.19, 18.9], [5.44, 3.14, 20.34], [-1.81, 5.24, 21.78], [-0.03, 4.2, 24.72], [5.44, 3.14, 26.18], [-1.77, 5.26, 27.6], [5.44, 1.04, 7.14], [-0.01, 6.27, 8.57], [3.63, 2.09, 10.01], [5.44, 1.05, 13.02], [3.63, 0.0, 14.45], [3.63, 2.1, 15.89], [5.44, 1.05, 18.9], [3.63, 0.0, 20.34], [3.63, 2.1, 21.78], [5.47, 1.07, 24.73], [3.61, 0.03, 26.1], [3.59, 2.12, 27.59], [3.63, 4.18, 7.14], [1.81, 3.13, 8.57], [1.81, 5.23, 10.01], [3.63, 4.19, 13.02], [1.81, 3.14, 14.45], [1.81, 5.24, 15.89], [3.63, 4.19, 18.9], [1.81, 3.14, 20.34], [1.81, 5.24, 21.78], [3.65, 4.18, 24.73], [1.8, 3.12, 26.09], [1.8, 5.23, 27.47], [3.33, 4.94, 40.86], [-2.37, 4.64, 38.6], [-0.82, 4.34, 36.36], [3.32, 4.94, 34.12], [-2.4, 4.63, 31.87], [-2.92, 6.12, 29.51], [0.74, 4.04, 40.86], [2.29, 3.74, 38.6], [3.85, 3.44, 36.36], [0.73, 4.04, 34.12], [2.28, 3.71, 31.89], [1.77, 5.23, 29.71], [2.81, 2.24, 40.86], [4.37, 1.94, 38.6], [5.92, 1.64, 36.36], [2.81, 2.23, 34.12], [4.38, 1.92, 31.86], [3.85, 3.42, 29.61], [5.4, 3.14, 40.86], [-0.3, 2.84, 38.6], [1.25, 2.54, 36.36], [5.4, 3.14, 34.12], [-0.3, 2.86, 31.87], [-0.84, 4.34, 29.61], [0.22, 1.35, 40.86], [1.78, 1.04, 38.6], [3.33, 0.75, 36.36], [0.22, 1.35, 34.11], [1.78, 1.04, 31.84], [1.26, 2.56, 29.56], [-1.34, 5.84, 40.86], [0.22, 5.54, 38.6], [1.77, 5.24, 36.36], [-1.35, 5.84, 34.11], [0.2, 5.55, 31.88], [3.35, 0.73, 29.53], [4.89, 0.45, 40.86], [6.44, 0.15, 38.6], [-2.89, 6.14, 36.36], [4.88, 0.44, 34.12], [6.47, 0.15, 31.88], [5.94, 1.65, 29.6]], "relaxed_positions_A": [[1.81, 1.04, 7.14], [3.62, 6.27, 8.57], [-0.0, 2.09, 10.01], [1.81, 1.05, 13.02], [0.0, 0.0, 14.45], [0.0, 2.1, 15.89], [1.81, 1.05, 18.9], [0.0, 0.0, 20.34], [0.0, 2.1, 21.78], [1.8, 1.04, 24.65], [0.01, 0.0, 26.12], [0.0, 2.07, 27.59], [-0.0, 4.18, 7.14], [5.44, 3.13, 8.57], [-1.82, 5.23, 10.01], [0.0, 4.19, 13.02], [5.44, 3.14, 14.45], [-1.81, 5.24, 15.89], [0.0, 4.19, 18.9], [5.44, 3.14, 20.34], [-1.81, 5.24, 21.78], [-0.03, 4.19, 24.69], [5.44, 3.14, 26.17], [-1.78, 5.26, 27.6], [5.44, 1.04, 7.14], [-0.01, 6.27, 8.57], [3.63, 2.09, 10.01], [5.44, 1.05, 13.02], [3.63, 0.0, 14.45], [3.63, 2.1, 15.89], [5.44, 1.05, 18.9], [3.63, 0.0, 20.34], [3.63, 2.1, 21.78], [5.45, 1.07, 24.7], [3.61, 0.01, 26.08], [3.58, 2.11, 27.59], [3.63, 4.18, 7.14], [1.81, 3.13, 8.57], [1.81, 5.23, 10.01], [3.63, 4.19, 13.02], [1.81, 3.14, 14.45], [1.81, 5.24, 15.89], [3.63, 4.19, 18.9], [1.81, 3.14, 20.34], [1.81, 5.24, 21.78], [3.64, 4.18, 24.7], [1.81, 3.13, 26.07], [1.8, 5.23, 27.49], [3.34, 4.94, 40.94], [-2.37, 4.64, 38.68], [-0.81, 4.34, 36.44], [3.33, 4.93, 34.19], [-2.4, 4.63, 31.93], [-2.91, 6.12, 29.61], [0.74, 4.04, 40.94], [2.3, 3.74, 38.68], [3.85, 3.44, 36.44], [0.74, 4.04, 34.19], [2.29, 3.72, 31.95], [1.78, 5.24, 29.74], [2.82, 2.24, 40.94], [4.37, 1.94, 38.68], [5.93, 1.64, 36.44], [2.82, 2.24, 34.19], [4.39, 1.93, 31.94], [3.85, 3.41, 29.65], [5.41, 3.14, 40.94], [-0.29, 2.84, 38.68], [1.26, 2.54, 36.44], [5.41, 3.14, 34.19], [-0.3, 2.87, 31.94], [-0.84, 4.36, 29.66], [0.22, 1.34, 40.94], [1.78, 1.04, 38.68], [3.33, 0.74, 36.44], [0.22, 1.35, 34.18], [1.78, 1.05, 31.92], [1.25, 2.56, 29.64], [-1.33, 5.83, 40.94], [0.23, 5.53, 38.68], [1.78, 5.24, 36.44], [-1.34, 5.84, 34.18], [0.21, 5.55, 31.95], [3.36, 0.74, 29.63], [4.89, 0.45, 40.94], [6.45, 0.14, 38.68], [-2.89, 6.13, 36.44], [4.89, 0.44, 34.19], [6.47, 0.15, 31.94], [5.95, 1.66, 29.65]], "largest_force_eV_per_A": 0.014}, "run_times": ["structure search with the learned potential PET-MAD and D3 (90 atoms): 113 s on 16 vCPUs (AMD EPYC).", "r²SCAN+rVV10 potentials and edges of a bulk crystal in our DFT code (3 atoms): 5 s on 16 vCPUs (AMD EPYC).", "HSE06 band edges of a bulk crystal in our DFT code (3 atoms): 8 s on 16 vCPUs (AMD EPYC).", "r²SCAN+rVV10 relaxation of a slab in our DFT code, 3 runs (42 to 90 atoms): 23 to 570 s each on 16 vCPUs (AMD EPYC).", "r²SCAN+rVV10 single point of a slab in our DFT code, 3 runs (42 to 90 atoms): 37 to 449 s each on 16 vCPUs (AMD EPYC, Intel Xeon)."]}